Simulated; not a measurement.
{"material": "Fm-3m YN(100) on R-3m KBiS₂(11-20)", "family": "junctions of semiconductors and insulators", "design": {"substrate": "KBiS2", "film": "YN", "fit": 1}, "method": "One abrupt interface between two stoichiometric slabs in vacuum, at 0 K, with the film strained to the substrate. Indices are on the axes of each space group's standard setting. Each crystal was relaxed beforehand in r²SCAN+rVV10 in VASP. The learned potential PET-MAD ranked its faces and endings, and with D3 chose the arrangement, and but for magnetic metals and some other magnets set the film's thinning and inner displacements and each slab's far face, which DFT holds as they are. r²SCAN+rVV10 in our DFT code (PAW, 480 eV, dipole correction) relaxed up to 6 Å on each side of the interface, and the same atoms of each slab alone, for up to three pairs of endings. The values are those of the pair with the highest work of separation less the cost of its two cuts, which is the potential's less what the bare slabs gain in DFT. Band edges are those of the unstrained bulk crystals in HSE06, plus any spin–orbit shift, lined up by the atoms' potentials in each slab's middle, and followed to the interface along any field there. The spin–orbit shifts of KBiS₂ are HSE06's own, on that build. They're how far the whole zone's edges move, against the mean potential, when the coupling is turned on. The spin–orbit shifts of YN are from r²SCAN in VASP.", "check_against_measurements": {"summary": "The valence offsets were compared with published measurements on 103 pairs, whatever face was measured, and the conduction offsets on 40, many of them derived from measured gaps. They were 0.91 and 0.93 eV off (root mean square). Half of the valence offsets were within 0.38 eV, but 19 missed by over 1 eV, and the worst by 3.9 eV. Sorted afterwards, those with a face that is said to be made neutral by a partly filled plane, or with a warning of a field, did no better than predicting no change, and those with a gap of over 6 eV were about 1.2 eV off. The work and the dipole are unchecked. About a fifth of the library was added after this comparison: most of its magnets, ordered alloys and semimetals, every crystal of over 24 atoms, and those with Pr, Nd or a noble gas.", "properties": {"valence offset": {"bar": "missed, with a mean error in a change of 0.92 eV, against a bar of 0.35 and 1.76 for predicting no change", "least_change_taken_as_resolved": "0.95 eV"}, "conduction offset": {"bar": "missed, with a mean error in a change of 0.70 eV, against a bar of 0.35 and 1.42 for predicting no change", "least_change_taken_as_resolved": "0.95 eV"}}}, "known_limit": "Our DFT code often warns that a k-mesh, which is shifted off Γ, lacks the crystal's symmetry. For 107 bulk crystals with that warning, the HSE06 gaps were within 0.1 eV of VASP's. Its effect on the slabs is untested.", "warnings": ["Nothing tests how far the two crystals would react in time, or whether this interface could be grown. Other faces, endings or oxygen contents can give very different values."], "caution": "Some of these results are doubtful; see the notes after them.", "substrate": {"formula": "KBiS2", "space_group": "R-3m", "lattice_lengths_A": [4.108, 4.108, 22.064], "face": "(11-20)", "cells_in_the_ending": 1, "outer_planes_before_relaxing": "KBiS₂, KBiS₂ at 2.1 Å", "on_the_relaxed_bare_face": "each element's outermost atom lies at a depth of 0.0 Å for K, 0.3 Å for S and 0.5 Å for Bi", "hse06_gap_eV": 1.55, "r2scan_rvv10_gap_without_spin_orbit_coupling_eV": 1.78, "spin_orbit_coupling_included": true, "bare_ionisation_energy_eV": 5.16, "bare_electron_affinity_eV": 3.61}, "film": {"formula": "YN", "space_group": "Fm-3m", "lattice_lengths_A": [4.887, 4.887, 4.887], "face": "(100)", "cells_in_the_ending": 1, "outer_planes_before_relaxing": "YN, YN at 2.4 Å", "on_the_relaxed_bare_face": "each element's outermost atom lies at a depth of 0.0 Å for Y and 0.0 Å for N", "note": "The lattice lengths are the unstrained crystal's, and the bare levels the strained film's.", "hse06_gap_eV": 1.06, "r2scan_rvv10_gap_without_spin_orbit_coupling_eV": 0.55, "spin_orbit_coupling_included": true, "bare_ionisation_energy_eV": 3.79, "bare_electron_affinity_eV": 2.73}, "fit": "9 cells of YN(100) on 2 of KBiS₂(11-20), with [01-3] along [1-10-1], in 104.7 Å² and 252 atoms; the film is strained by +0.3% and −2.9% in the plane and +0.8% along its normal", "values": {"valence_offset_eV": 1.18, "conduction_offset_eV": 0.7, "work_of_separation_J_per_m2": 0.58, "shortest_distance_across_A": 2.32, "interface_dipole_eV": -0.18, "alignment": "staggered (type II), with the lower conduction edge in KBiS₂ and the higher valence edge in YN"}, "standard_errors": {}, "definitions": {"valence_offset_eV": "The film's valence edge less the substrate's.", "conduction_offset_eV": "The film's conduction edge less the substrate's.", "work_of_separation_J_per_m2": "The energy to part the interface into two relaxed slabs, with the film still strained.", "shortest_distance_across_A": "The shortest distance between an atom of the substrate and one of the film.", "interface_dipole_eV": "How far joining raises the film's levels against the substrate's, from where a common vacuum level puts them."}, "search": ["the learned potential PET-MAD, with D3's dispersion, relaxed 32 placings, and has a work of separation of 0.77 J/m² for this one", "KBiS₂ ends, before relaxing and in one cell of its face, in KBiS₂, KBiS₂ at 2.1 Å", "YN ends, before relaxing and in one cell of its face, in YN, YN at 2.4 Å"], "other_endings": [], "bonding": "shortest distance across 2.32 Å (N–Bi, the film's atom first); contacts within 1.17 times their covalent radii and 0.7 Å of both atoms' shortest: N–Bi 1.0 per nm² at 2.32 Å, Y–S 6.7 per nm² at 2.95–3.42 Å, Y–Bi 1.0 per nm² at 3.36 Å, Y–K 3.8 per nm² at 3.38–3.59 Å", "structure": {"cell_A": [[2.372, 7.355, 0.0], [-11.858, 7.355, 0.0], [0.0, 0.0, 56.0]], "symbols": "K Bi S S K Bi S S K Bi S S K Bi S S K Bi S S K Bi S S K Bi S S K Bi S S K Bi S S K Bi S S K Bi S S K Bi S S K Bi S S K Bi S S K Bi S S K Bi S S K Bi S S K Bi S S Y N Y N Y N Y N Y N Y N Y N Y N Y N Y N Y N Y N Y N Y N Y N Y N Y N Y N Y N Y N Y N Y N Y N Y N Y N Y N Y N Y N Y N Y N Y N Y N Y N Y N Y N Y N Y N Y N Y N Y N Y N Y N Y N Y N Y N Y N Y N Y N Y N Y N Y N Y N Y N Y N Y N Y N Y N Y N Y N Y N Y N Y N Y N Y N Y N Y N Y N Y N Y N Y N Y N Y N Y N Y N Y N Y N Y N Y N Y N Y N Y N Y N Y N Y N Y N Y N Y N Y N Y N Y N", "substrate_atoms": 72, "positions_from_the_learned_potential_A": [[-4.74, 7.35, 7.17], [-2.38, 3.68, 7.64], [-2.34, 9.48, 7.46], [-0.03, 5.24, 7.46], [-1.19, 7.36, 9.45], [-5.94, 3.68, 9.21], [-1.22, 2.1, 9.33], [-3.52, 5.26, 9.33], [-4.74, 7.35, 11.46], [-2.37, 3.68, 11.65], [-2.34, 9.45, 11.6], [-0.03, 5.26, 11.6], [-1.19, 7.35, 13.57], [-3.56, 11.03, 13.57], [-1.19, 2.1, 13.57], [-3.56, 5.25, 13.57], [-4.74, 7.35, 15.62], [-2.37, 3.68, 15.62], [-2.37, 9.46, 15.62], [0.0, 5.25, 15.62], [-1.19, 7.35, 17.67], [-3.56, 11.03, 17.67], [-1.19, 2.1, 17.67], [-3.56, 5.25, 17.67], [-4.74, 7.38, 19.74], [-2.52, 3.6, 19.64], [-2.32, 9.44, 19.68], [0.03, 5.26, 19.76], [-1.25, 7.43, 21.89], [-3.75, 10.94, 22.33], [-1.21, 2.12, 21.85], [-3.49, 5.22, 21.85], [-4.9, 7.36, 23.65], [-2.17, 3.8, 23.55], [-2.54, 9.34, 24.04], [-0.11, 5.29, 23.94], [-11.85, 7.35, 7.17], [-7.12, 11.03, 7.64], [-9.46, 9.48, 7.46], [-7.15, 5.24, 7.46], [-8.3, 7.36, 9.45], [1.18, 3.68, 9.21], [-5.96, 9.46, 9.33], [-8.27, 12.61, 9.33], [-11.85, 7.35, 11.46], [-7.12, 11.03, 11.65], [-9.46, 9.45, 11.6], [-7.14, 5.26, 11.6], [-8.3, 7.35, 13.57], [-10.67, 11.03, 13.57], [-5.93, 9.46, 13.57], [-8.3, 12.61, 13.57], [-9.49, 14.71, 15.62], [-7.12, 11.03, 15.62], [-9.49, 9.46, 15.62], [-7.12, 5.25, 15.62], [-8.3, 7.35, 17.67], [-10.67, 11.03, 17.67], [-5.93, 9.46, 17.67], [-8.3, 12.61, 17.67], [2.37, 7.35, 19.68], [-6.94, 11.08, 19.79], [-9.54, 9.45, 19.81], [-7.13, 5.28, 19.75], [-8.29, 7.34, 21.98], [-10.55, 11.1, 21.62], [-5.94, 9.48, 21.8], [-8.32, 12.62, 21.69], [-9.52, 14.6, 23.72], [-7.81, 11.24, 24.33], [-9.68, 9.49, 24.03], [-7.12, 5.2, 24.13], [-1.08, 3.51, 48.83], [-1.08, 5.97, 48.79], [-1.07, 1.07, 46.43], [-1.08, 3.52, 46.45], [-1.07, 3.52, 43.96], [-3.45, 3.52, 43.96], [-1.07, 5.97, 41.5], [-1.07, 3.52, 41.5], [-1.07, 3.52, 39.04], [-10.56, 10.87, 39.04], [-1.07, 1.07, 36.58], [-1.07, 3.52, 36.58], [-1.07, 3.52, 34.11], [-3.45, 3.52, 34.11], [-1.07, 1.07, 31.65], [-1.07, 3.52, 31.65], [-1.07, 3.54, 29.15], [-10.56, 10.88, 29.19], [-1.09, 1.06, 26.88], [-1.09, 3.48, 26.82], [-3.45, 5.97, 48.83], [-3.45, 8.42, 48.79], [-3.45, 3.52, 46.43], [-3.45, 5.97, 46.45], [-3.45, 5.97, 43.96], [-5.82, 5.97, 43.96], [-3.45, 8.42, 41.5], [-3.45, 5.97, 41.5], [-3.45, 5.97, 39.04], [-1.07, 5.97, 39.04], [-3.45, 3.52, 36.58], [-3.45, 5.97, 36.58], [-3.45, 5.97, 34.11], [-5.82, 5.97, 34.11], [-3.45, 3.52, 31.65], [-3.45, 5.97, 31.65], [-3.45, 5.97, 29.13], [-1.08, 5.96, 29.19], [-3.49, 3.47, 26.73], [-3.45, 5.96, 26.75], [-1.08, 8.42, 48.83], [-3.45, 3.52, 48.79], [-1.07, 5.97, 46.43], [-1.08, 8.42, 46.45], [-1.07, 8.42, 43.96], [-3.45, 8.42, 43.96], [-3.45, 3.52, 41.5], [-1.07, 8.42, 41.5], [-1.07, 8.42, 39.04], [-1.07, 1.07, 39.04], [-1.07, 5.97, 36.58], [-1.07, 8.42, 36.58], [-1.07, 8.42, 34.11], [-3.45, 8.42, 34.11], [-1.07, 5.97, 31.65], [-1.07, 8.42, 31.65], [-1.09, 8.4, 29.19], [-1.08, 1.08, 29.21], [-1.06, 5.98, 26.63], [-1.06, 8.38, 26.9], [-5.82, 8.42, 48.83], [-5.82, 10.87, 48.79], [-5.82, 5.97, 46.43], [-5.82, 8.42, 46.45], [-5.82, 8.42, 43.96], [-8.19, 8.42, 43.96], [-5.82, 10.87, 41.5], [-5.82, 8.42, 41.5], [-5.82, 8.42, 39.04], [-3.45, 8.42, 39.04], [-5.82, 5.97, 36.58], [-5.82, 8.42, 36.58], [-5.82, 8.42, 34.11], [-8.19, 8.42, 34.11], [-5.82, 5.97, 31.65], [-5.82, 8.42, 31.65], [-5.82, 8.41, 29.13], [-3.45, 8.41, 29.19], [-5.84, 5.92, 26.7], [-5.8, 8.41, 26.76], [-3.45, 10.87, 48.83], [-5.82, 5.97, 48.79], [-3.45, 8.42, 46.43], [-3.45, 10.87, 46.45], [-3.45, 10.87, 43.96], [-5.82, 10.87, 43.96], [-5.82, 5.97, 41.5], [-3.45, 10.87, 41.5], [-3.45, 10.87, 39.04], [-3.45, 3.52, 39.04], [-3.45, 8.42, 36.58], [-3.45, 10.87, 36.58], [-3.45, 10.87, 34.11], [-5.82, 10.87, 34.11], [-3.45, 8.42, 31.65], [-3.45, 10.87, 31.65], [-3.44, 10.87, 29.21], [-3.44, 3.52, 29.17], [-3.41, 8.44, 26.68], [-3.44, 10.88, 26.96], [-8.19, 10.87, 48.83], [-8.19, 13.32, 48.79], [-8.19, 8.42, 46.43], [-8.19, 10.87, 46.45], [-8.19, 10.87, 43.96], [-10.56, 10.87, 43.96], [-8.19, 13.32, 41.5], [-8.19, 10.87, 41.5], [-8.19, 10.87, 39.04], [-5.82, 10.87, 39.04], [-8.19, 8.42, 36.58], [-8.19, 10.87, 36.58], [-8.19, 10.87, 34.11], [-10.56, 10.87, 34.11], [-8.19, 8.42, 31.65], [-8.19, 10.87, 31.65], [-8.19, 10.86, 29.13], [-5.82, 10.87, 29.16], [-8.21, 8.39, 26.65], [-8.16, 10.89, 26.74], [-8.19, 5.97, 48.83], [-8.19, 8.42, 48.79], [-5.82, 10.87, 46.43], [-8.19, 5.97, 46.45], [-8.19, 5.97, 43.96], [-8.19, 13.32, 43.96], [-8.19, 8.42, 41.5], [-8.19, 5.97, 41.5], [-8.19, 5.97, 39.04], [-5.82, 5.97, 39.04], [-5.82, 10.87, 36.58], [-8.19, 5.97, 36.58], [-8.19, 5.97, 34.11], [-8.19, 13.32, 34.11], [-5.82, 10.87, 31.65], [-8.19, 5.97, 31.65], [-8.18, 5.97, 29.19], [-5.81, 5.98, 29.19], [-5.71, 10.89, 26.72], [-8.23, 6.04, 26.92], [1.3, 5.97, 48.83], [-1.08, 1.06, 48.79], [-10.56, 10.87, 46.43], [1.3, 5.97, 46.45], [1.3, 5.97, 43.96], [-1.07, 5.97, 43.96], [-1.07, 1.07, 41.5], [1.3, 5.97, 41.5], [1.3, 5.97, 39.04], [-8.19, 13.32, 39.04], [-10.56, 10.87, 36.58], [1.3, 5.97, 36.58], [1.3, 5.97, 34.11], [-1.07, 5.97, 34.11], [-10.56, 10.87, 31.65], [1.3, 5.97, 31.65], [1.28, 5.93, 29.18], [-8.2, 13.31, 29.21], [-10.61, 10.87, 26.5], [1.31, 6.0, 26.86], [-10.56, 8.42, 48.83], [-10.56, 10.87, 48.79], [-8.19, 13.32, 46.43], [-10.56, 8.42, 46.45], [-10.56, 8.42, 43.96], [-1.07, 1.07, 43.96], [-10.56, 10.87, 41.5], [-10.56, 8.42, 41.5], [-10.56, 8.42, 39.04], [-8.19, 8.42, 39.04], [-8.19, 13.32, 36.58], [-10.56, 8.42, 36.58], [-10.56, 8.42, 34.11], [-1.07, 1.07, 34.11], [-8.19, 13.32, 31.65], [-10.56, 8.42, 31.65], [-10.55, 8.46, 29.18], [-8.18, 8.45, 29.16], [-8.2, 13.37, 26.85], [-10.6, 8.39, 26.88]], "relaxed_positions_A": [[-4.74, 7.35, 7.17], [-2.38, 3.68, 7.64], [-2.34, 9.48, 7.46], [-0.03, 5.24, 7.46], [-1.19, 7.36, 9.45], [-5.94, 3.68, 9.21], [-1.22, 2.1, 9.33], [-3.52, 5.26, 9.33], [-4.74, 7.35, 11.46], [-2.37, 3.68, 11.65], [-2.34, 9.45, 11.6], [-0.03, 5.26, 11.6], [-1.19, 7.35, 13.57], [-3.56, 11.03, 13.57], [-1.19, 2.1, 13.57], [-3.56, 5.25, 13.57], [-4.74, 7.35, 15.62], [-2.37, 3.68, 15.62], [-2.37, 9.46, 15.62], [0.0, 5.25, 15.62], [-1.19, 7.35, 17.67], [-3.56, 11.03, 17.67], [-1.19, 2.1, 17.67], [-3.56, 5.25, 17.67], [-4.76, 7.35, 19.76], [-2.51, 3.61, 19.63], [-2.34, 9.43, 19.64], [0.02, 5.25, 19.71], [-1.25, 7.37, 21.8], [-3.7, 10.9, 22.25], [-1.24, 2.09, 21.82], [-3.53, 5.18, 21.83], [-4.86, 7.32, 23.67], [-2.19, 3.78, 23.57], [-2.48, 9.3, 23.91], [-0.09, 5.25, 23.81], [-11.85, 7.35, 7.17], [-7.12, 11.03, 7.64], [-9.46, 9.48, 7.46], [-7.15, 5.24, 7.46], [-8.3, 7.36, 9.45], [1.18, 3.68, 9.21], [-5.96, 9.46, 9.33], [-8.27, 12.61, 9.33], [-11.85, 7.35, 11.46], [-7.12, 11.03, 11.65], [-9.46, 9.45, 11.6], [-7.14, 5.26, 11.6], [-8.3, 7.35, 13.57], [-10.67, 11.03, 13.57], [-5.93, 9.46, 13.57], [-8.3, 12.61, 13.57], [-9.49, 14.71, 15.62], [-7.12, 11.03, 15.62], [-9.49, 9.46, 15.62], [-7.12, 5.25, 15.62], [-8.3, 7.35, 17.67], [-10.67, 11.03, 17.67], [-5.93, 9.46, 17.67], [-8.3, 12.61, 17.67], [2.36, 7.34, 19.71], [-6.99, 11.05, 19.74], [-9.54, 9.44, 19.75], [-7.17, 5.25, 19.71], [-8.31, 7.24, 21.92], [-10.64, 11.04, 21.64], [-6.0, 9.43, 21.82], [-8.4, 12.61, 21.85], [-9.61, 14.64, 23.77], [-7.6, 10.9, 24.04], [-9.65, 9.39, 23.82], [-7.13, 5.11, 24.06], [-1.0, 3.53, 48.75], [-1.0, 5.99, 48.7], [-1.0, 1.08, 46.35], [-1.0, 3.54, 46.36], [-1.0, 3.54, 43.88], [-3.37, 3.54, 43.88], [-1.0, 5.99, 41.42], [-1.0, 3.54, 41.42], [-1.0, 3.54, 38.95], [-10.49, 10.89, 38.95], [-1.0, 1.08, 36.49], [-1.0, 3.54, 36.49], [-1.0, 3.54, 34.03], [-3.37, 3.54, 34.03], [-1.0, 1.08, 31.57], [-1.0, 3.54, 31.57], [-0.99, 3.56, 29.09], [-10.46, 10.89, 29.07], [-1.02, 1.08, 26.82], [-1.01, 3.49, 26.72], [-3.37, 5.98, 48.75], [-3.37, 8.44, 48.7], [-3.37, 3.54, 46.35], [-3.37, 5.99, 46.36], [-3.37, 5.99, 43.88], [-5.74, 5.99, 43.88], [-3.37, 8.44, 41.42], [-3.37, 5.99, 41.42], [-3.37, 5.99, 38.95], [-1.0, 5.99, 38.95], [-3.37, 3.54, 36.49], [-3.37, 5.99, 36.49], [-3.37, 5.99, 34.03], [-5.74, 5.99, 34.03], [-3.37, 3.54, 31.57], [-3.37, 5.99, 31.57], [-3.36, 5.99, 29.08], [-1.0, 5.97, 29.09], [-3.41, 3.5, 26.7], [-3.38, 5.98, 26.66], [-1.0, 8.44, 48.75], [-3.37, 3.53, 48.7], [-1.0, 5.99, 46.35], [-1.0, 8.44, 46.36], [-1.0, 8.44, 43.88], [-3.37, 8.44, 43.88], [-3.37, 3.54, 41.42], [-1.0, 8.44, 41.42], [-1.0, 8.44, 38.95], [-1.0, 1.08, 38.95], [-1.0, 5.99, 36.49], [-1.0, 8.44, 36.49], [-1.0, 8.44, 34.03], [-3.37, 8.44, 34.03], [-1.0, 5.99, 31.57], [-1.0, 8.44, 31.57], [-1.01, 8.42, 29.13], [-1.0, 1.09, 29.12], [-0.99, 6.01, 26.57], [-0.98, 8.4, 26.82], [-5.74, 8.44, 48.75], [-5.74, 10.89, 48.7], [-5.74, 5.99, 46.35], [-5.74, 8.44, 46.36], [-5.74, 8.44, 43.88], [-8.11, 8.44, 43.88], [-5.74, 10.89, 41.42], [-5.74, 8.44, 41.42], [-5.74, 8.44, 38.95], [-3.37, 8.44, 38.95], [-5.74, 5.99, 36.49], [-5.74, 8.44, 36.49], [-5.74, 8.44, 34.03], [-8.11, 8.44, 34.03], [-5.74, 5.99, 31.57], [-5.74, 8.44, 31.57], [-5.73, 8.44, 29.06], [-3.37, 8.43, 29.1], [-5.76, 5.94, 26.66], [-5.73, 8.47, 26.66], [-3.37, 10.89, 48.75], [-5.74, 5.99, 48.7], [-3.37, 8.44, 46.35], [-3.37, 10.89, 46.36], [-3.37, 10.89, 43.88], [-5.74, 10.89, 43.88], [-5.74, 5.99, 41.42], [-3.37, 10.89, 41.42], [-3.37, 10.89, 38.95], [-3.37, 3.54, 38.95], [-3.37, 8.44, 36.49], [-3.37, 10.89, 36.49], [-3.37, 10.89, 34.03], [-5.74, 10.89, 34.03], [-3.37, 8.44, 31.57], [-3.37, 10.89, 31.57], [-3.36, 10.88, 29.14], [-3.36, 3.54, 29.09], [-3.33, 8.47, 26.61], [-3.36, 10.91, 26.88], [-8.11, 10.89, 48.75], [-8.12, 13.34, 48.7], [-8.11, 8.44, 46.35], [-8.12, 10.89, 46.36], [-8.11, 10.89, 43.88], [-10.49, 10.89, 43.88], [-8.11, 13.34, 41.42], [-8.11, 10.89, 41.42], [-8.11, 10.89, 38.95], [-5.74, 10.89, 38.95], [-8.11, 8.44, 36.49], [-8.11, 10.89, 36.49], [-8.11, 10.89, 34.03], [-10.49, 10.89, 34.03], [-8.11, 8.44, 31.57], [-8.11, 10.89, 31.57], [-8.11, 10.88, 29.14], [-5.76, 10.9, 29.06], [-8.13, 8.37, 26.62], [-8.06, 10.98, 26.31], [-8.11, 5.98, 48.75], [-8.12, 8.44, 48.7], [-5.74, 10.89, 46.35], [-8.12, 5.99, 46.36], [-8.11, 5.99, 43.88], [-8.11, 13.34, 43.88], [-8.11, 8.44, 41.42], [-8.11, 5.99, 41.42], [-8.11, 5.99, 38.95], [-5.74, 5.99, 38.95], [-5.74, 10.89, 36.49], [-8.11, 5.99, 36.49], [-8.11, 5.99, 34.03], [-8.11, 13.34, 34.03], [-5.74, 10.89, 31.57], [-8.11, 5.99, 31.57], [-8.1, 5.99, 29.12], [-5.74, 6.0, 29.1], [-5.62, 10.92, 26.66], [-8.13, 6.08, 26.85], [1.37, 5.98, 48.75], [-1.0, 1.08, 48.7], [-10.48, 10.89, 46.35], [1.37, 5.99, 46.36], [1.37, 5.99, 43.88], [-1.0, 5.99, 43.88], [-1.0, 1.08, 41.42], [1.37, 5.99, 41.42], [1.37, 5.99, 38.95], [-8.11, 13.34, 38.95], [-10.49, 10.89, 36.49], [1.37, 5.99, 36.49], [1.37, 5.99, 34.03], [-1.0, 5.99, 34.03], [-10.49, 10.89, 31.57], [1.37, 5.99, 31.57], [1.36, 5.95, 29.09], [-8.11, 13.31, 29.1], [-10.56, 10.88, 26.42], [1.41, 6.0, 26.75], [-10.49, 8.44, 48.75], [-10.49, 10.89, 48.7], [-8.11, 13.34, 46.35], [-10.49, 8.44, 46.36], [-10.49, 8.44, 43.88], [-1.0, 1.08, 43.88], [-10.49, 10.89, 41.42], [-10.49, 8.44, 41.42], [-10.49, 8.44, 38.95], [-8.11, 8.44, 38.95], [-8.11, 13.34, 36.49], [-10.49, 8.44, 36.49], [-10.49, 8.44, 34.03], [-1.0, 1.08, 34.03], [-8.11, 13.34, 31.57], [-10.49, 8.44, 31.57], [-10.47, 8.49, 29.1], [-8.11, 8.49, 29.06], [-8.11, 13.4, 26.78], [-10.52, 8.41, 26.79]], "largest_force_eV_per_A": 0.066}, "notes_on_the_results": {"warnings": ["The comparison with measurements had no search of the whole zone, and took every spin–orbit shift from r²SCAN, so it doesn't test how the edges of KBiS₂ are found here."]}, "run_times": ["structure search with the learned potential PET-MAD and D3 (252 atoms): 446 s on 16 vCPUs (AMD EPYC).", "r²SCAN+rVV10 potentials and edges of a bulk crystal in our DFT code, 2 runs (2 to 4 atoms): 4 to 5 s each on 16 vCPUs (AMD EPYC).", "HSE06 band edges of a bulk crystal in our DFT code, 2 runs (2 to 4 atoms): 5 to 7 s each on 16 vCPUs (AMD EPYC).", "r²SCAN+rVV10 relaxation of a slab in our DFT code, 3 runs (72 to 252 atoms): 32 to 2,344 s each on 16 vCPUs (AMD EPYC, Intel Xeon).", "r²SCAN+rVV10 single point of a slab in our DFT code (252 atoms): 234 s on 60 vCPUs (Intel Xeon).", "r²SCAN+rVV10 single point of a slab in our DFT code, 2 runs (72 to 180 atoms): 50 to 211 s each on 16 vCPUs (Intel Xeon).", "HSE06 band edges of KBiS₂, at listed points and over the zone, in our DFT code (4 atoms): 15 s on 16 vCPUs (AMD EPYC).", "HSE06 band edges of KBiS₂ over the zone, without and with spin–orbit coupling, each started from r²SCAN, in our DFT code (4 atoms): 42 s on 16 vCPUs (Intel Xeon).", "HSE06 band edges of YN, at listed points and over the zone, in our DFT code (2 atoms): 8 s on 16 vCPUs (Intel Xeon)."]}